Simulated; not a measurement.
{"series": "The ideal strength of hexagonal-diamond crystals in shear on (1 0 -1 0) along [-1 2 -1 0]", "what_changes": "the crystal", "about": "These values are gathered from the members' own records, and the series may have further members that aren't given here. A pair of members is compared in the methods that have both. The methods disagree on it if two put it in opposite orders, each by more than any stated margin, and it's otherwise too close to tell if one is within that margin. Signs are counted likewise. A percentage is null where the mean size is within the margin. Agreement between methods doesn't show that they're right.", "quantities": [{"quantity": "the peak stress, in GPa", "methods_and_checks": ["The ideal strength is the first peak of the true stress against the engineering strain, along a path that keeps the cell's periodicity and the symmetry that the load leaves. It is an upper bound for a crystal with no defects, and real ones usually fail far below it. Each functional followed its own path in VASP 6.6.1 (a patched build), but any value of HSE06's is an estimate from a single point. On the cases calculated so far, the main method missed its check against published measurements, most of them taken from abstracts or at second hand: a crystal's lowest limit in shear differed from the stress at an indenter's first pop-in by 38% (1.9 GPa) at the median of 22 crystals, and was the higher in 12, and the order was right in 83% of the pairs whose measurements differ by over 30%."], "members": [{"member": "hexagonal-diamond Si", "r2SCAN": 11.2, "PBEsol": 8.34, "RPBE": 9.5, "HSE06": 11.2}, {"member": "hexagonal-diamond Ge", "r2SCAN": 7.63, "PBEsol": 5.8, "RPBE": 5.89, "HSE06": 8.33}], "agreement": {"margin": 0.2, "all methods": {"on_each_member's_sign": {"agree": 2, "disagree": 0}, "on_each_pair's_order": {"agree": 1, "disagree": 0}}, "PBEsol against r2SCAN": {"on_each_member's_sign": {"agree": 2, "disagree": 0}, "on_each_pair's_order": {"agree": 1, "disagree": 0}, "mean_difference": -2.34, "mean_absolute_difference_as_percent_of_the_mean_size": 24.9, "mean_absolute_difference_in_changes_between_members_as_percent_of_their_mean_size": 28.9}, "RPBE against r2SCAN": {"on_each_member's_sign": {"agree": 2, "disagree": 0}, "on_each_pair's_order": {"agree": 1, "disagree": 0}, "mean_difference": -1.72, "mean_absolute_difference_as_percent_of_the_mean_size": 18.3, "mean_absolute_difference_in_changes_between_members_as_percent_of_their_mean_size": 1.1}, "HSE06 against r2SCAN": {"on_each_member's_sign": {"agree": 2, "disagree": 0}, "on_each_pair's_order": {"agree": 1, "disagree": 0}, "mean_difference": 0.35, "mean_absolute_difference_as_percent_of_the_mean_size": 3.7, "mean_absolute_difference_in_changes_between_members_as_percent_of_their_mean_size": 19.6}}}, {"quantity": "the strain at the peak, in per cent", "methods_and_checks": ["The ideal strength is the first peak of the true stress against the engineering strain, along a path that keeps the cell's periodicity and the symmetry that the load leaves. It is an upper bound for a crystal with no defects, and real ones usually fail far below it. Each functional followed its own path in VASP 6.6.1 (a patched build), but any value of HSE06's is an estimate from a single point. On the cases calculated so far, the main method missed its check against published measurements, most of them taken from abstracts or at second hand: a crystal's lowest limit in shear differed from the stress at an indenter's first pop-in by 38% (1.9 GPa) at the median of 22 crystals, and was the higher in 12, and the order was right in 83% of the pairs whose measurements differ by over 30%."], "members": [{"member": "hexagonal-diamond Si", "r2SCAN": 24.5, "PBEsol": 21.0, "RPBE": 24.5}, {"member": "hexagonal-diamond Ge", "r2SCAN": 24.5, "PBEsol": 19.2, "RPBE": 21.0}], "agreement": {"margin": 2.0, "all methods": {"on_each_member's_sign": {"agree": 2, "disagree": 0}, "on_each_pair's_order": {"agree": 0, "disagree": 0, "too_close_to_tell": 1}}, "PBEsol against r2SCAN": {"on_each_member's_sign": {"agree": 2, "disagree": 0}, "on_each_pair's_order": {"agree": 0, "disagree": 0, "too_close_to_tell": 1}, "mean_difference": -4.4, "mean_absolute_difference_as_percent_of_the_mean_size": 18.0, "mean_absolute_difference_in_changes_between_members_as_percent_of_their_mean_size": null}, "RPBE against r2SCAN": {"on_each_member's_sign": {"agree": 2, "disagree": 0}, "on_each_pair's_order": {"agree": 0, "disagree": 0, "too_close_to_tell": 1}, "mean_difference": -1.75, "mean_absolute_difference_as_percent_of_the_mean_size": 7.1, "mean_absolute_difference_in_changes_between_members_as_percent_of_their_mean_size": null}}}]}